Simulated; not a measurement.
{"reaction": "Ru(C2H5)Cp(CO)2 + Al(CH3)2Cl → RuCpCl(CO)2 + Al(C2H5)(CH3)2", "what": "Exchange of ligands in the gas: C2H5 on Ru changes places with Cl on the Al of Al(CH3)2Cl.", "abbreviations": {"Cp": "cyclopentadienyl, C5H5"}, "about": "One reaction of two uncharged molecules in the gas. The first is a precursor for atomic layer or chemical vapour deposition, a fragment of one or the product of its earlier exchanges, and the other a co-reactant, etchant, by-product or radical that it may meet. Such reactions run where doses overlap, and are only analogues of those on a surface. The reaction was listed by rule, so the same pair may react faster in another way, and its molecules may never have been made. Each is taken as a monomer, though some, such as BH3 and many of Al's, dimerise. Formulas show which atoms are joined, and no multiple bonds.", "method": {"program": "PySCF 2.15.1, in Gaussian basis sets with density fitting. Elements beyond Kr have scalar-relativistic core potentials, and lighter ones no relativity.", "search": "The learned potential OrbMol-v2 searched each molecule's shapes, conformers and spins. It sought the path from random guesses with the bonds half made, and by drawing the free molecules together, and followed each saddle down on both sides. Isomers of one complex are taken to interconvert freely.", "structures": "The lowest few forms of each molecule and the lowest path's saddles were relaxed in ωB97X-D3(BJ), in def2-TZVP with def2-SVP on C and H. So were that path's intermediates, and the reactants' complex and the deepest one where the potential binds them by over 34 kJ/mol, in one whole spin. That functional also gave the harmonic vibrations (by finite differences), the dipoles, the Mayer bond orders and the Hirshfeld charges, whose free atoms are spherical, spin-restricted Hartree–Fock ones.", "energies": "Single points on those structures in def2-TZVPD, with no counterpoise correction. ωB97M-V is the main method, and each molecule has the spin that is lowest in it. Open shells are unrestricted, and so is a singlet saddle, pair's complex or molecule with a partly filled d shell, where ωB97X-D3(BJ) finds that lower. Those states were tested for stability only in that functional, from which the others start. The d⁰ molecules of Cr, Ru and Os were tested too, unless a doubt says otherwise, but are taken as open shells only where all four functionals prefer that by 8 kJ/mol or more, since exact exchange favours it. Other singlet molecules are restricted and untested. r²SCAN has no exact exchange, and usually puts barriers too low. Spin–orbit coupling is left out, but for the levels of free O, OH and halogen atoms, which are from separate first-order PBE0 runs in our DFT code.", "thermal_terms": "Ideal gases at 1 bar, of rigid rotors with unscaled harmonic vibrations, each in one conformer. The entropy of modes under about 100 cm⁻¹ is damped by Grimme's formula. All the methods share these terms.", "rates": "Transition-state theory from the free reactants over each saddle, with Eckart's tunnelling. That is in series with their meeting, as hard spheres 5 Å across, and with the products' parting, by detailed balance with such a meeting (or for a single product, with its falling apart at kT/h). They're forward rates, in the limit of high pressure, with any complex in a steady state. An error of 10 kJ/mol changes one eightfold at 300 °C. The shared entropies' error can be tenfold too, and isn't in the spread."}, "known_errors": ["Against measurements on small molecules, ωB97M-V missed three of our five marks. Its reaction enthalpies are off by 7 kJ/mol on average (8%) in 27 cases with no transition metal, which passed, and by 20 (24%) in 14 with one, which missed. Its 16 rates of abstraction are off threefold on average, which passed. Its 12 other rates are off twentyfold, and their changes between like cases by 106%, which missed. The worst are its only two of transition metals: Ti(NMe2)4 with NH3 is ten million times too slow, for no known reason, and Fe(CO)4 with H2, which changes spin, 20,000 times too fast. Its 20 activation energies are off by 7 kJ/mol (42%), which missed. In that order CCSD(T), which lacks that Ti case, is off by 6%, 16%, elevenfold, eightfold and 21%. Four more cases have no calculated rate. Nearly all the rates are of silanes and germanes, and none is of Mo, W, Ru, Rh or Ir, nor of an exchange between centres, a silylation, an addition to an oxo or a transfer of O.", "In 47 random cases with a rate, most of them small, a separate search from other random starts gave one over ten times higher in 1 (2%), by 300,000 times, and over ten times lower in 2.", "DFT refines only the potential's lowest saddle for a stage, unless that fails. "], "molecules": {"Ru(C2H5)Cp(CO)2": {"spin": "singlet", "reacting_bonds": ["Ru–C 2.13 Å, order 0.91"], "charges_e": ["Ru +0.33"], "dipole_D": 2.94, "symmetry_number": 1}, "Al(CH3)2Cl": {"spin": "singlet", "reacting_bonds": ["Al–Cl 2.11 Å, order 1.14"], "charges_e": ["Al +0.58"], "dipole_D": 2.18, "symmetry_number": 2}, "RuCpCl(CO)2": {"spin": "singlet", "reacting_bonds": ["Ru–Cl 2.37 Å, order 0.89"], "charges_e": ["Ru +0.33"], "dipole_D": 5.83, "symmetry_number": 1}, "Al(C2H5)(CH3)2": {"spin": "singlet", "reacting_bonds": ["Al–C 1.96 Å, order 1.01"], "charges_e": ["Al +0.58"], "dipole_D": 0.1, "symmetry_number": 1}}, "reaction_enthalpy_at_298_K_kJ_mol": {"ωB97M-V": 83.9, "PW6B95-D3(BJ)": 86.5, "PBE0-D3(BJ)": 89.8, "r²SCAN-D4": 97.7, "range": "13.8 kJ/mol, 15% of their mean size", "signs": "agree"}, "of_which_zero_point_kJ_mol": -5.0, "reaction_entropy_at_298_K_J_mol_K": 13.8, "ωB97M-V_reaction_free_energy_at_1_bar_kJ_mol": {"100 °C": 79.0, "200 °C": 78.1, "300 °C": 77.2, "400 °C": 76.3}, "paths": [{"whole_spin": "singlet", "tries": 216, "path": "The lowest found. A lower one may exist.", "stages": [{"saddle_between": "the reactants' complex and the products' complex, by descents on the potential, whose saddle is like this one", "imaginary_mode_cm-1": "180i", "enthalpy_over_the_free_reactants_at_298_K_kJ_mol": {"ωB97M-V": 107.7, "PW6B95-D3(BJ)": 102.5, "PBE0-D3(BJ)": 118.6, "r²SCAN-D4": 122.0, "range": "19.5 kJ/mol, 17% of their mean size", "signs": "agree"}, "of_which_zero_point_kJ_mol": -0.8, "entropy_at_298_K_J_mol_K": -195.8, "parting": ["Ru–C 3.00 Å, order 0.16", "Al–Cl 2.27 Å, order 0.69"], "forming": ["Ru–Cl 3.00 Å, order 0.27", "Al–C 2.04 Å, order 0.79"], "charge_on_the_first_reactants_atoms_e": 0.42, "structure_Å": "Ru 0.00 0.00 0.00; C 1.80 -2.18 -1.01; H 1.46 -2.15 0.03; H 2.86 -2.48 -0.92; C 1.02 -3.27 -1.76; H -0.03 -2.98 -1.93; H 1.01 -4.24 -1.22; H 1.45 -3.46 -2.75; C -1.29 -1.74 0.51; H -0.94 -2.77 0.56; C -1.86 -1.09 -0.64; H -1.93 -1.53 -1.64; C -2.21 0.23 -0.31; H -2.64 0.97 -0.98; C -1.80 0.45 1.06; H -1.96 1.36 1.64; C -1.29 -0.80 1.57; H -0.94 -0.97 2.59; C 1.49 0.03 1.17; O 2.31 0.02 1.96; C 0.39 1.78 -0.59; O 0.51 2.88 -0.88; Al 2.23 -0.65 -2.29; C 3.09 -1.44 -3.87; H 3.45 -0.64 -4.55; H 3.97 -2.06 -3.61; H 2.41 -2.07 -4.47; C 3.28 0.88 -1.57; H 3.09 1.25 -0.55; H 3.18 1.75 -2.25; H 4.35 0.59 -1.60; Cl 0.20 0.09 -2.99"}], "lowest_complexes_found": [{"what": "the reactants' complex", "enthalpy_over_the_free_reactants_at_298_K_kJ_mol": {"ωB97M-V": -43.0, "PW6B95-D3(BJ)": -44.4, "PBE0-D3(BJ)": -45.6, "r²SCAN-D4": -50.6, "range": "7.6 kJ/mol, 17% of their mean size", "signs": "agree"}, "entropy_at_298_K_J_mol_K": -180.5, "parting": ["Ru–C 2.14 Å, order 0.89", "Al–Cl 2.16 Å, order 1.00"], "forming": ["Ru–Cl 4.28 Å, order 0.00", "Al–C 4.39 Å, order 0.00"], "other_bonds_between_the_two": ["O–Al 2.12 Å, order 0.31"], "charge_on_the_first_reactants_atoms_e": 0.22}]}], "rates": {"°C": [100, 200, 300, 400], "log10_rate_constant_cm3_per_molecule_and_s": {"ωB97M-V": [-31.8, -28.4, -26.2, -24.6], "PW6B95-D3(BJ)": [-31.0, -27.8, -25.7, -24.2], "PBE0-D3(BJ)": [-33.3, -29.6, -27.2, -25.4], "r²SCAN-D4": [-33.7, -30.0, -27.5, -25.7], "range": [2.7, 2.2, 1.8, 1.5]}, "ωB97M-V_log10_chance_per_collision": [-22.2, -18.9, -16.7, -15.1], "ωB97M-V_limited_at_300_°C_by": "a saddle", "ωB97M-V_tunnelling_factor_at_the_highest_saddle": [1.0, 1.0, 1.0, 1.0]}, "run_times": ["search over shapes, conformers and spins, with the learned potential OrbMol-v2, 4 runs (10 to 22 atoms): 28 to 219 s each on 4 vCPUs (AMD EPYC).", "ωB97X-D3(BJ) relaxations and vibrations, and single points in four functionals, in PySCF, 2 runs (16 to 22 atoms): 3,258 to 4,046 s each on 8 vCPUs (AMD EPYC, Intel Xeon).", "ωB97X-D3(BJ) relaxations and vibrations, and single points in four functionals, in PySCF, 2 runs (10 to 16 atoms): 141 to 486 s each on 4 vCPUs (AMD EPYC).", "search for a reaction's path, with the learned potential OrbMol-v2, 2 runs (32 atoms): 1,273 to 2,527 s each on 16 vCPUs (AMD EPYC, Intel Xeon).", "ωB97X-D3(BJ) saddle search and vibrations, and single points in four functionals, in PySCF (32 atoms): 6,787 s on 16 vCPUs (AMD EPYC).", "ωB97X-D3(BJ) relaxation of a complex, its vibrations, and single points in four functionals, in PySCF (32 atoms): 8,930 s on 16 vCPUs (AMD EPYC)."]}